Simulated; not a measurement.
{"subject": "a clean grain boundary", "material": "TaN (WC type)", "boundary": "(40-41) twin boundary", "method": "Plane-wave PAW DFT in our DFT code, at 0 K, without vibrations or spin–orbit coupling. The cell is a periodic bicrystal of 76 atoms, with two equivalent boundaries about 12 Å apart. r²SCAN relaxed its atoms (to 0.01 eV/Å, from a shaken start in place of the program's test for saddles) and its third vector, with the other two held at r²SCAN's bulk lattice. The boundary's energy is the bicrystal's excess over the perfect crystal, on the same k-points in the plane. The work of separation is the energy to part one boundary into two faces in the same repeat, so it has no plastic work and no larger reconstruction. The faces are as the cut leaves them, and may keep part of the boundary. They may also be rough, or rebuild within that repeat as they relax. r²SCAN relaxed the faces on a coarser mesh, and their energy is on the bicrystal's. The values in PBEsol and RPBE are single points on r²SCAN's structures, scaled evenly to each method's own bulk volume. The bicrystal's mesh has 96 k-points, a Gaussian smearing of 0.15 eV is extrapolated to none, and the smooth cutoff's middle is 510 eV in r²SCAN, 480 eV in PBEsol and 480 eV in RPBE. The search for lower electronic states was on for these energies.", "search": "Potentials only proposed the structures. 7,185 trials, many with annealing, varied the grains' slide and the boundary's number of atoms, in repeats of up to 2 coincidence cells, at the crystal's own composition. Most ran on the learned potential NEP89, and the learned potential PET-MAD ranked the best. The first two searches, which were independent, did not end on the same energy. r²SCAN relaxed 4 candidates, and this is the lowest that ended soundly, or the simplest within 0.003 J/m² plus 0.7% of it. The cut is the weaker in r²SCAN of the two weakest that the potential found in 640 trials, in the boundary's own repeat and a larger one. It tried flat and wavy cuts, and others from annealing which side each atom goes to, on a fitted count of broken bonds.", "lab_check": "Our energies of conducting compounds' boundaries have no lab check, as we found no usable measurement.", "our_tests": "These are of samples from all our crystals. Of 62 boundaries searched again, about three times as long and from other seeds, 4 fell by 3 to 5% in energy and no other by over 1%. In 30, grains 1.7 times as thick changed the energy by 1.3% on average (at most 6.5%), and the excess volume by 0.03 Å (10% of its mean). Relaxing 13 again, with no symmetry and the program's own tolerances and test for saddles, left 12 within 0.5%, while one grain of the other transformed. On six, VASP's r²SCAN was within 3% of our DFT code's in the work of separation, and in the energy within 4%, or 0.003 J/m² for a twin of 0.02.", "doubts": ["Its work of separation is an upper bound, as a larger repeat or a further search may find a weaker cut.", "Some of these results are doubtful; see the notes after them."], "geometry": {"relation": "The upper grain is the lower one turned by 180° about the boundary's normal.", "disorientation_deg": 25, "lower_grain's_directions": {"x": "[1-210]", "y": "[10-1-8]"}, "r²SCAN_lattice_constants_A": [2.937, 2.937, 2.885], "in_series": ["twins by 180° on planes through [1-210], at 155° (twice the plane's angle to (0001))", "twins by 180° about the boundary's normal"]}, "boundary_energy_J_m2": {"r²SCAN": 2.756, "PBEsol": 2.775, "RPBE": 2.346}, "work_of_separation_J_m2": {"r²SCAN": 3.12, "PBEsol": 3.27, "RPBE": 2.15}, "agreement": "The methods agree on the sign of the boundary's energy, and span 16% of r²SCAN's value. The methods agree on the sign of the work of separation, and span 36% of r²SCAN's value.", "r²SCAN_plain_faces": {"about": "r²SCAN relaxed the perfect crystal's slab, 14 Å thick or more and in its smallest repeat, at the flat cut on this plane that the potential found weakest. Where the grains' planes differ, it's the mean of their two slabs. The work to those faces is the work of that cleaving less the boundary's energy.", "work_of_cleaving_the_perfect_crystal_J_m2": 6.21, "work_of_separation_to_those_faces_J_m2": 3.46}, "r²SCAN_form": {"about": "A bond joins unlike atoms within 2.78 Å, so any between like atoms go uncounted. An atom is disturbed if its nearest shells, of twelve or more atoms, lie, as a root mean square, over a tenth of the shortest bond from their places in either grain. A hole's radius is the distance from its middle to the nearest nucleus. Counts are for one boundary.", "excess_volume_A3_per_A2": 0.56, "repeat_in_coincidence_cells": 1, "repeat's_area_A2": 34.7, "the_boundary's_plane_is": "no mirror or glide plane", "disturbed_atoms_per_nm2": 46.1, "net_bonds_missing_per_nm2": 14.4, "bonds_cut_in_separation_per_nm2": 25.9, "shortest_distances_A": {"bicrystal": {"N–N": 2.54, "N–Ta": 2.09, "Ta–Ta": 2.75}, "bulk": {"N–N": 2.88, "N–Ta": 2.23, "Ta–Ta": 2.88}}, "roomiest_hole's_radius_A": {"bicrystal": 2.18, "bulk": 1.84}}, "r²SCAN_sites": {"about": "The 12 most disturbed of the boundary's unlike sites, and then the bulk's.", "columns": ["element", "height_over_the_boundary_A", "in_each_repeat", "bonds", "shortest_bond_A", "mean_bond_A", "voronoi_volume_A3", "bader_charge_e"], "rows": [["Ta", -0.55, 1, 4, 2.09, 2.22, 14.1, 1.32], ["N", 0.98, 1, 5, 2.16, 2.21, 12.6, -1.7], ["Ta", -0.27, 1, 6, 2.16, 2.21, 11.6, 2.07], ["N", -1.56, 1, 5, 2.1, 2.16, 11.2, -1.66], ["N", -2.36, 1, 5, 2.09, 2.13, 11.1, -1.69], ["Ta", 0.47, 1, 4, 2.09, 2.17, 12.3, 1.28], ["Ta", 0.53, 1, 6, 2.23, 2.33, 12.5, 1.62], ["Ta", -1.84, 1, 5, 2.16, 2.22, 11.7, 1.26], ["N", -0.29, 1, 6, 2.16, 2.24, 11.0, -1.66], ["N", 1.53, 1, 6, 2.14, 2.26, 11.5, -1.68], ["Ta", 3.81, 1, 6, 2.18, 2.22, 11.2, 1.98], ["Ta", -3.51, 1, 6, 2.15, 2.21, 11.0, 1.79], ["Ta", "bulk", null, 6, 2.23, 2.23, 10.8, 1.66], ["N", "bulk", null, 6, 2.23, 2.23, 10.8, -1.66]]}, "r²SCAN_other_forms": [{"repeat_in_coincidence_cells": 1, "boundary_energy_J_m2": 2.808, "excess_volume_A3_per_A2": 0.51}, {"repeat_in_coincidence_cells": 1, "boundary_energy_J_m2": 2.887, "excess_volume_A3_per_A2": 0.65}], "r²SCAN_structure": {"about": "The relaxed bicrystal, in Cartesian Å. One boundary lies at z = 12.36, and the other at about 0.", "cell": [[2.937, 0.0, 0.0], [-1.468, 11.816, 0.0], [0.0, 0.0, 24.722]], "atoms": ["Ta 2.20 0.22 0.47", "Ta 0.73 9.07 0.53", "N 2.20 4.90 0.98", "N 2.20 2.07 1.53", "Ta 0.73 3.71 2.04", "N 0.73 10.90 2.22", "N 0.73 8.11 2.70", "Ta 0.73 0.79 2.75", "Ta -0.73 9.66 3.21", "N 0.73 5.29 3.52", "Ta -0.73 6.87 3.81", "N 0.73 2.54 4.04", "Ta 2.20 4.10 4.58", "N -0.73 11.48 4.62", "Ta 2.20 1.28 5.17", "N -0.73 8.62 5.17", "Ta 0.73 10.23 5.70", "N 2.20 5.86 5.88", "Ta 0.73 7.42 6.34", "N 2.20 3.05 6.54", "Ta 0.73 4.64 7.06", "N 2.20 0.23 7.08", "N 0.73 9.17 7.66", "Ta 0.73 1.83 7.66", "Ta -0.73 10.78 8.15", "N 0.73 6.41 8.37", "Ta -0.73 7.98 8.86", "N 0.73 3.60 9.08", "N 0.73 0.81 9.56", "Ta 2.20 5.19 9.57", "N -0.73 9.79 10.00", "Ta 2.20 2.38 10.22", "Ta 0.73 11.29 10.52", "N -0.73 6.89 10.80", "N 2.20 4.20 11.80", "Ta -0.73 8.75 11.81", "N 2.20 1.28 12.07", "Ta 0.73 5.93 12.09", "Ta -0.73 11.60 12.83", "Ta 0.73 2.75 12.89", "N -0.73 6.92 13.34", "N -0.73 9.74 13.89", "Ta 0.73 8.11 14.40", "N 0.73 0.92 14.58", "N 0.73 3.71 15.06", "Ta 0.73 11.03 15.11", "Ta 2.20 2.15 15.57", "N 0.73 6.53 15.88", "Ta 2.20 4.95 16.17", "N 0.73 9.28 16.40", "Ta -0.73 7.71 16.94", "N 2.20 0.34 16.98", "N 2.20 3.20 17.53", "Ta -0.73 10.54 17.53", "Ta 0.73 1.58 18.06", "N -0.73 5.96 18.24", "Ta 0.73 4.39 18.71", "N -0.73 8.77 18.90", "Ta 0.73 7.18 19.42", "N -0.73 11.58 19.44", "N 0.73 2.65 20.02", "Ta 0.73 9.99 20.02", "Ta 2.20 1.03 20.51", "N 0.73 5.41 20.73", "Ta 2.20 3.84 21.22", "N 0.73 8.22 21.44", "N 0.73 11.00 21.92", "Ta -0.73 6.63 21.93", "N 2.20 2.02 22.36", "Ta -0.73 9.43 22.58", "Ta 0.73 0.53 22.88", "N 2.20 4.93 23.16", "N -0.73 7.62 24.16", "Ta 2.20 3.07 24.17", "N -0.73 10.54 24.44", "Ta 0.73 5.88 24.45"]}, "notes_on_the_results": {"doubts": ["Few or none of the search's random starts led straight to this form, so a lower one may well exist.", "On average its cut runs about 4 Å to one side of the boundary's plane, so one face may keep most or all of the boundary.", "In r²SCAN, PBEsol and RPBE the cleaved cell is spin-polarised."]}, "run_times": ["search for the boundary's low forms, on the learned potential NEP89 (in LAMMPS) and the learned potential PET-MAD, 6 runs: 846 to 1,109 s each on 16 vCPUs (Intel Xeon).", "r²SCAN relaxation of the bulk, in our DFT code (2 atoms): 33 s on 16 vCPUs (AMD EPYC).", "r²SCAN relaxation of one form of the boundary, with single points of it and of the perfect crystal, in our DFT code, 3 runs (76 to 80 atoms): 792 to 1,025 s each on 16 vCPUs (AMD EPYC, Intel Xeon).", "r²SCAN relaxation of one form of the boundary, with single points of it and of the perfect crystal, in our DFT code (164 atoms): 3,873 s on 32 vCPUs (Intel Xeon).", "r²SCAN single points of the bicrystal and the perfect crystal, in our DFT code, in which at least one calculation stopped for want of memory: 1,813 s on 16 vCPUs (Intel Xeon).", "r²SCAN single points of the bicrystal and the perfect crystal, in our DFT code (76 atoms): 1,742 s on 32 vCPUs (Intel Xeon).", "search for the weakest cut, on the learned potential PET-MAD, 2 runs (76 to 152 atoms): 86 to 102 s each on 16 vCPUs (AMD EPYC, Intel Xeon).", "r²SCAN relaxation and single point of the cleaved cell, in our DFT code, in which at least one calculation stopped for want of memory (76 atoms): 6,975 s on 16 vCPUs (AMD EPYC).", "r²SCAN relaxation and single point of the cleaved cell, in our DFT code, 4 runs (46 to 152 atoms): 259 to 367 s each on one H100.", "search for the weakest cut, by annealing on broken bonds and then on the learned potential PET-MAD, 2 runs (76 to 152 atoms): 165 to 287 s each on 16 vCPUs (AMD EPYC).", "r²SCAN single point of the bicrystal, on the k-points of its wider cleaved cell, in our DFT code (76 atoms): 54 s on one H100.", "PBEsol relaxation of the bulk, in our DFT code (2 atoms): 27 s on 16 vCPUs (AMD EPYC).", "PBEsol single points of the bicrystal and the perfect crystal, in our DFT code (76 atoms): 58 s on one H100.", "PBEsol single point of the cleaved cell, in our DFT code (76 atoms): 67 s on one H100.", "RPBE relaxation of the bulk, in our DFT code (2 atoms): 26 s on 16 vCPUs (AMD EPYC).", "RPBE single points of the bicrystal and the perfect crystal, in our DFT code (76 atoms): 58 s on one H100.", "RPBE single point of the cleaved cell, in our DFT code (76 atoms): 67 s on one H100.", "r²SCAN single points of the bicrystal and the perfect crystal, in our DFT code, 2 runs (80 atoms): 113 to 181 s each on one H100.", "search for the perfect crystal's weakest flat cut, on the learned potential PET-MAD (46 atoms): 30 s on 8 vCPUs (AMD EPYC)."]}